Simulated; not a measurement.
{"reaction": "MoCl5 + SiH3 → MoCl4 + SiH3Cl", "what": "Abstraction in the gas: SiH3 takes Cl from Mo.", "about": "One reaction of two uncharged molecules in the gas. The first is a precursor for atomic layer or chemical vapour deposition, a fragment of one or the product of its earlier exchanges, and the other a co-reactant, etchant, by-product or radical that it may meet. Such reactions run where doses overlap, and are only analogues of those on a surface. The reaction was listed by rule, so the same pair may react faster in another way, and its molecules may never have been made. Each is taken as a monomer, though some, such as BH3 and many of Al's, dimerise. Formulas show which atoms are joined, and no multiple bonds.", "method": {"program": "PySCF 2.15.1, in Gaussian basis sets with density fitting. Elements beyond Kr have scalar-relativistic core potentials, and lighter ones no relativity.", "search": "The learned potential OrbMol-v2 searched each molecule's shapes, conformers and spins. It sought the path from random guesses with the bonds half made, and by drawing the free molecules together, and followed each saddle down on both sides. Isomers of one complex are taken to interconvert freely.", "structures": "The lowest few forms of each molecule and the lowest path's saddles were relaxed in ωB97X-D3(BJ), in def2-TZVP with def2-SVP on C and H. So were that path's intermediates, and the reactants' complex and the deepest one where the potential binds them by over 34 kJ/mol, in one whole spin. That functional also gave the harmonic vibrations (by finite differences), the dipoles, the Mayer bond orders and the Hirshfeld charges, whose free atoms are spherical, spin-restricted Hartree–Fock ones.", "energies": "Single points on those structures in def2-TZVPD, with no counterpoise correction. ωB97M-V is the main method, and each molecule has the spin that is lowest in it. Open shells are unrestricted, and so is a singlet saddle, pair's complex or molecule with a partly filled d shell, where ωB97X-D3(BJ) finds that lower. Those states were tested for stability only in that functional, from which the others start. The d⁰ molecules of Cr, Ru and Os were tested too, unless a doubt says otherwise, but are taken as open shells only where all four functionals prefer that by 8 kJ/mol or more, since exact exchange favours it. Other singlet molecules are restricted and untested. r²SCAN has no exact exchange, and usually puts barriers too low. Spin–orbit coupling is left out, but for the levels of free O, OH and halogen atoms, which are from separate first-order PBE0 runs in our DFT code.", "CCSD(T)": "On restricted Hartree–Fock orbitals with a frozen core, in def2-TZVPP, plus MP2's change on going to def2-QZVPP. It isn't extrapolated to a complete basis. Transition metals' outer s and p shells, and the d shells of Ga to Br and In to I, are correlated in these valence bases with no counterpoise correction, which overbinds their saddles and complexes (by up to 26 kJ/mol, or 39%, in a few tests in MP2).", "thermal_terms": "Ideal gases at 1 bar, of rigid rotors with unscaled harmonic vibrations, each in one conformer. The entropy of modes under about 100 cm⁻¹ is damped by Grimme's formula. All the methods share these terms.", "rates": "Transition-state theory from the free reactants over each saddle, with Eckart's tunnelling. That is in series with their meeting, as hard spheres 5 Å across, and with the products' parting, by detailed balance with such a meeting (or for a single product, with its falling apart at kT/h). They're forward rates, in the limit of high pressure, with any complex in a steady state. An error of 10 kJ/mol changes one eightfold at 300 °C. The shared entropies' error can be tenfold too, and isn't in the spread."}, "known_errors": ["Against measurements on small molecules, ωB97M-V missed three of our five marks. Its reaction enthalpies are off by 7 kJ/mol on average (8%) in 27 cases with no transition metal, which passed, and by 20 (24%) in 14 with one, which missed. Its 16 rates of abstraction are off threefold on average, which passed. Its 12 other rates are off twentyfold, and their changes between like cases by 106%, which missed. The worst are its only two of transition metals: Ti(NMe2)4 with NH3 is ten million times too slow, for no known reason, and Fe(CO)4 with H2, which changes spin, 20,000 times too fast. Its 20 activation energies are off by 7 kJ/mol (42%), which missed. In that order CCSD(T), which lacks that Ti case, is off by 6%, 16%, elevenfold, eightfold and 21%. Four more cases have no calculated rate. Nearly all the rates are of silanes and germanes, and none is of Mo, W, Ru, Rh or Ir, nor of an exchange between centres, a silylation, an addition to an oxo or a transfer of O.", "In 47 random cases with a rate, most of them small, a separate search from other random starts gave one over ten times higher in 1 (2%), by 300,000 times, and over ten times lower in 2.", "DFT refines only the potential's lowest saddle for a stage, unless that fails. "], "molecules": {"MoCl5": {"spin": "doublet", "reacting_bonds": ["Mo–Cl 2.28 Å, order 1.13"], "charges_e": ["Mo +0.65"], "dipole_D": 1.23, "symmetry_number": 2}, "SiH3": {"spin": "doublet", "dipole_D": 0.01, "symmetry_number": 3}, "MoCl4": {"spin": "triplet", "other_spins_over_it_kJ_mol": {"singlet, as one determinant that mixes spins (⟨S²⟩ is 1.00 in ωB97M-V), so the pure spin's gap can be twice this": {"ωB97M-V": 33.9, "PW6B95-D3(BJ)": 32.3, "PBE0-D3(BJ)": 35.2, "r²SCAN-D4": 42.2}}, "charges_e": ["Mo +0.61"], "dipole_D": 0.01, "symmetry_number": 12}, "SiH3Cl": {"spin": "singlet", "reacting_bonds": ["Si–Cl 2.05 Å, order 1.13"], "charges_e": ["Si +0.34"], "dipole_D": 1.34, "symmetry_number": 3}}, "reaction_enthalpy_at_298_K_kJ_mol": {"ωB97M-V": -302.8, "PW6B95-D3(BJ)": -274.6, "PBE0-D3(BJ)": -268.0, "r²SCAN-D4": -241.4, "CCSD(T)": -275.3, "range": "61.4 kJ/mol, 23% of their mean size", "signs": "agree"}, "of_which_zero_point_kJ_mol": 8.4, "reaction_entropy_at_298_K_J_mol_K": -2.2, "ωB97M-V_reaction_free_energy_at_1_bar_kJ_mol": {"100 °C": -301.8, "200 °C": -301.0, "300 °C": -300.0, "400 °C": -299.0}, "paths": [{"whole_spin": "triplet", "tries": 80, "path": "The lowest found. A lower one may exist.", "stages": [{"no_barrier": "On the potential the free reactants can fall together into the products' complex with no barrier. ωB97X-D3(BJ) single points at 15 places on that approach, from +8 to -338 kJ/mol over those molecules in their lowest spins, show none over 4 kJ/mol, though one between two of them wouldn't show, and that functional and basis tend to bind more than ωB97M-V does."}], "lowest_complexes_found": [{"what": "the products' complex", "enthalpy_over_the_free_reactants_at_298_K_kJ_mol": {"ωB97M-V": -323.2, "PW6B95-D3(BJ)": -294.3, "PBE0-D3(BJ)": -286.3, "r²SCAN-D4": -255.3, "range": "67.9 kJ/mol, 23% of their mean size", "signs": "agree"}, "entropy_at_298_K_J_mol_K": -139.9, "parting": ["Mo–Cl 2.70 Å, order 0.34"], "forming": ["Si–Cl 2.10 Å, order 0.95"], "charge_on_the_first_reactants_atoms_e": -0.17, "spin_on_them": 1.99}]}], "rates": {"no_saddle": "The methods enter only by the reaction's free energy, so their agreement says nothing of the rate's error.", "°C": [100, 200, 300, 400], "log10_rate_constant_cm3_per_molecule_and_s": {"hard spheres": [-9.4, -9.3, -9.3, -9.3]}, "ωB97M-V_log10_chance_per_collision": [0.0, 0.0, 0.0, 0.0], "ωB97M-V_limited_at_300_°C_by": "the reactants' meeting, so this is only a ceiling, and the need to line up can make the real rate far lower"}, "run_times": ["search over shapes, conformers and spins, with the learned potential OrbMol-v2, 4 runs (4 to 6 atoms): 12 to 19 s each on 4 vCPUs (AMD EPYC, Intel Xeon).", "ωB97X-D3(BJ) relaxations and vibrations, and single points in four functionals, in PySCF, 2 runs (5 to 6 atoms): 1,090 to 1,621 s each on 16 vCPUs (AMD EPYC).", "ωB97X-D3(BJ) relaxations and vibrations, and single points in four functionals, in PySCF, 2 runs (4 to 5 atoms): 22 to 37 s each on 4 vCPUs (AMD EPYC).", "search for a reaction's path, with the learned potential OrbMol-v2 (10 atoms): 92 s on 16 vCPUs (Intel Xeon).", "ωB97X-D3(BJ) single points along a path, in PySCF (10 atoms): 1,391 s on 8 vCPUs (AMD EPYC).", "ωB97X-D3(BJ) relaxation of a complex, its vibrations, and single points in four functionals, in PySCF (10 atoms): 1,440 s on 8 vCPUs (AMD EPYC).", "CCSD(T) in a triple-zeta basis, and MP2 in that and a quadruple-zeta one, in PySCF, 2 runs (5 to 6 atoms): 1,144 to 2,445 s each on 16 vCPUs (AMD EPYC, Intel Xeon).", "CCSD(T) in a triple-zeta basis, and MP2 in that and a quadruple-zeta one, in PySCF, 2 runs (4 to 5 atoms): 16 to 24 s each on 4 vCPUs (AMD EPYC)."]}